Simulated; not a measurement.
{"series": "Adsorption of the compounds MF3 on hydroxylated bixbyite Y₂O₃(111), with 3.1 bridging OH per nm²", "what_changes": "the central atom M", "about": "These values are gathered from the members' own records, and the series may have further members that aren't given here. A pair of members is compared in the methods that have both. The methods disagree on it if two put it in opposite orders, each by more than any stated margin, and it's otherwise too close to tell if one is within that margin. Signs are counted likewise. A percentage is null where the mean size is within the margin. Agreement between methods doesn't show that they're right.", "quantities": [{"quantity": "adsorption energy, in eV", "methods_and_checks": ["Plane-wave PAW DFT, with one adsorbate in a periodic slab's cell. A learned potential proposed the poses, r²SCAN+rVV10 relaxed the best, and the other functionals took its lowest structure, which they relaxed again on metals and left as it was elsewhere, so another form may be lower in them. Each value is for the lowest structure found in which the adsorbate stays whole, counted from the clean slab and the free adsorbate, and is negative for binding. A member that reacted in every start, or in effect in its lowest structure, is missing. Reactions weren't searched for and no barrier was calculated, so a member with no remark on a lower product may be only metastable too. Members can also differ in their cell, as each one's coverage shows, and unlike surfaces in their slab's thickness and in how fully they're ended."], "members": [{"member": "BF3", "note": "0.5 per nm²; B bonded to the surface's O at 1.41 Å; its class is unchecked against measurements", "r²SCAN+rVV10": -3.1, "rev-vdW-DF2": -2.74, "RPBE-D3": -2.41, "HSE06-D3": -3.05, "ωB97M-V": -3.11}, {"member": "NF3", "note": "0.5 per nm²; N bonded to the surface's Y at 2.95 Å; the search also met a lower product of a reaction, at -6.78 eV in r²SCAN+rVV10; its class is unchecked against measurements", "r²SCAN+rVV10": -0.45, "rev-vdW-DF2": -0.3, "RPBE-D3": -0.16, "HSE06-D3": -0.3, "ωB97M-V": -0.41}, {"member": "ClF3", "note": "0.5 per nm²; F bonded to the surface's Y at 2.34 Å; the search also met a lower product of a reaction, at -4.70 eV in r²SCAN+rVV10; its class is unchecked against measurements", "r²SCAN+rVV10": -2.45, "rev-vdW-DF2": -2.32, "RPBE-D3": -1.97, "HSE06-D3": -2.13, "ωB97M-V": -1.91}], "agreement": {"margin": 0.05, "all methods": {"on_each_member's_sign": {"agree": 3, "disagree": 0}, "on_each_pair's_order": {"agree": 3, "disagree": 0}}, "rev-vdW-DF2 against r²SCAN+rVV10": {"on_each_member's_sign": {"agree": 3, "disagree": 0}, "on_each_pair's_order": {"agree": 3, "disagree": 0}, "mean_difference": 0.213, "mean_absolute_difference_as_percent_of_the_mean_size": 10.7, "mean_absolute_difference_in_changes_between_members_as_percent_of_their_mean_size": 8.7}, "RPBE-D3 against r²SCAN+rVV10": {"on_each_member's_sign": {"agree": 3, "disagree": 0}, "on_each_pair's_order": {"agree": 3, "disagree": 0}, "mean_difference": 0.487, "mean_absolute_difference_as_percent_of_the_mean_size": 24.3, "mean_absolute_difference_in_changes_between_members_as_percent_of_their_mean_size": 15.1}, "HSE06-D3 against r²SCAN+rVV10": {"on_each_member's_sign": {"agree": 3, "disagree": 0}, "on_each_pair's_order": {"agree": 3, "disagree": 0}, "mean_difference": 0.173, "mean_absolute_difference_as_percent_of_the_mean_size": 8.7, "mean_absolute_difference_in_changes_between_members_as_percent_of_their_mean_size": 10.2}, "ωB97M-V against r²SCAN+rVV10": {"on_each_member's_sign": {"agree": 3, "disagree": 0}, "on_each_pair's_order": {"agree": 3, "disagree": 0}, "mean_difference": 0.19, "mean_absolute_difference_as_percent_of_the_mean_size": 9.8, "mean_absolute_difference_in_changes_between_members_as_percent_of_their_mean_size": 20.8}}}]}